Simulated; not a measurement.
{"material": "Fm-3m TiN(100) on Cmc2₁ BaMgF₄(010)", "family": "metals on semiconductors and insulators", "design": {"substrate": "BaMgF4", "film": "TiN", "fit": 1}, "method": "One abrupt interface between two stoichiometric slabs in vacuum, at 0 K, with the film strained to the substrate. Indices are on the axes of each space group's standard setting. Each crystal was relaxed beforehand in r²SCAN+rVV10 in VASP. The learned potential PET-MAD ranked its faces and endings, and with D3 chose the arrangement, and but for magnetic metals and some other magnets set the film's thinning and inner displacements and each slab's far face, which DFT holds as they are. r²SCAN+rVV10 in our DFT code (PAW, 480 eV, dipole correction) relaxed up to 6 Å on each side of the interface, and the same atoms of each slab alone, for up to three pairs of endings. The values are those of the pair with the highest work of separation less the cost of its two cuts, which is the potential's less what the bare slabs gain in DFT. Band edges are those of the unstrained bulk crystals in HSE06, plus any spin–orbit shift from r²SCAN in VASP, lined up by the atoms' potentials in each slab's middle, and followed to the interface along any field there.", "check_against_measurements": {"summary": "The barriers were compared with published measurements on 249 pairs, whatever face was measured and with a pair's two barriers related by its measured gap, and were 0.45 eV off for electrons and 0.53 for holes (root mean square), with the largest misses on wide gaps. Their differences between two substrates under one metal beat predicting none, though for electrons only narrowly without the gaps of over 5 eV, but those between two metals on one substrate didn't: they were 0.44 eV off against 0.38, though 70% of those measured at 0.2 eV or more had the right sign. The works were compared with those of 62 pairs, mostly from liquid drops on ceramics or glass and then raised by 28% (the median by which the solid metals' calculated surface energies exceed their liquids' measured surface tensions), and were 0.76 J/m² too high on average, most of all on nitrides, SiC and diamond, and their differences were worse than predicting none (1.04 against 0.54 J/m²). The dipole is unchecked. Where two metals' barriers were calculated to differ by 0.65 eV or more, the measured difference was typically a third of that, so a ranking of metals is the calculation's, and may not hold in real contacts. The 25 electron barriers that were calculated at 0.6 eV or less, with 1.5 eV or more for holes, were 0.5 eV too low on average. About a fifth of the library was added after this comparison: most of its magnets, ordered alloys and semimetals, every crystal of over 24 atoms, and those with Pr, Nd or a noble gas. Eleven electron barriers with those metals, seven of them Cr's, were then 0.77 eV off, or 0.43 without Cr on BN, which was 2.2 eV too low. Three more were stopped unfinished.", "properties": {"electron barrier": {"bar": "missed, with an error in a change of substrate of 0.63 eV, against a bar of 0.40 and 1.31 for predicting no change", "least_change_taken_as_resolved": "0.65 eV"}, "hole barrier": {"bar": "missed, with an error in a change of substrate of 0.80 eV, against a bar of 0.40 and 1.71 for predicting no change", "least_change_taken_as_resolved": "0.8 eV"}}, "failed": {"a barrier's change between two metals on one substrate": "an error of 0.44 eV, against a bar of 0.40 and 0.38 for predicting no change", "work of separation": "an error in a change of 1.04 J/m², against a bar of 0.45 and 0.54 for predicting no change"}}, "known_limit": "Against measurements of liquid metals on crystals with a gap, this method's works of separation did worse than predicting no change. They are those of ideal, clean faces, and can be many times the measured ones, above all on diamond, SiC and nitrides. Our DFT code often warns that a k-mesh, which is shifted off Γ, lacks the crystal's symmetry. For 107 bulk crystals with that warning, the HSE06 gaps were within 0.1 eV of VASP's. Its effect on the slabs is untested.", "warnings": ["Nothing tests how far the two crystals would react in time, or whether this interface could be grown. Other faces, endings or oxygen contents can give very different values."], "substrate": {"formula": "BaMgF4", "space_group": "Cmc2_1", "lattice_lengths_A": [4.108, 14.245, 5.765], "face": "(010)", "cells_in_the_ending": 1, "outer_planes_before_relaxing": "F, F at 0.4 Å, Ba at 0.7 Å, MgF at 1.6 Å", "on_the_relaxed_bare_face": "each element's outermost atom lies at a depth of 0.0 Å for F, 0.9 Å for Ba and 1.4 Å for Mg", "hse06_gap_eV": 9.46, "r2scan_rvv10_gap_without_spin_orbit_coupling_eV": 8.11, "spin_orbit_coupling_included": true, "bare_ionisation_energy_eV": 10.08, "bare_electron_affinity_eV": 0.62}, "film": {"formula": "TiN", "space_group": "Fm-3m", "lattice_lengths_A": [4.233, 4.233, 4.233], "face": "(100)", "cells_in_the_ending": 1, "outer_planes_before_relaxing": "TiN, TiN at 2.1 Å", "on_the_relaxed_bare_face": "each element's outermost atom lies at a depth of 0.0 Å for N and 0.2 Å for Ti", "note": "The lattice lengths are the unstrained crystal's, and the bare levels the strained film's.", "bare_work_function_eV": 2.85}, "fit": "8 cells of TiN(100) on 3 of BaMgF₄(010), with [011] along [001], in 71.1 Å² and 204 atoms; the film is strained by +3.0% and −3.7% in the plane and +0.3% along its normal", "values": {"electron_barrier_eV": 1.35, "hole_barrier_eV": 8.11, "work_of_separation_J_per_m2": 0.71, "shortest_distance_across_A": 2.2, "interface_dipole_eV": 0.89}, "standard_errors": {}, "definitions": {"electron_barrier_eV": "The substrate's conduction edge less the Fermi level.", "hole_barrier_eV": "The Fermi level less the substrate's valence edge.", "work_of_separation_J_per_m2": "The energy to part the interface into two relaxed slabs, with the film still strained.", "shortest_distance_across_A": "The shortest distance between an atom of the substrate and one of the film.", "interface_dipole_eV": "How far joining raises the film's levels against the substrate's, from where a common vacuum level puts them."}, "search": ["the learned potential PET-MAD, with D3's dispersion, relaxed 32 placings, and has a work of separation of 1.01 J/m² for this one", "BaMgF₄ ends, before relaxing and in one cell of its face, in F, F at 0.4 Å, Ba at 0.7 Å, MgF at 1.6 Å", "TiN ends, before relaxing and in one cell of its face, in TiN, TiN at 2.1 Å"], "other_endings": [], "bonding": "shortest distance across 2.20 Å (Ti–F, the film's atom first); contacts within 1.17 times their covalent radii and 0.7 Å of both atoms' shortest: Ti–F 5.6 per nm² at 2.20–2.34 Å, N–Ba 5.6 per nm² at 2.97–3.20 Å, Ti–Ba 2.8 per nm² at 3.40–3.41 Å", "structure": {"cell_A": [[0.0, 5.765, 0.0], [-12.325, 0.0, 0.0], [0.0, 0.0, 46.08]], "symbols": "F F Ba Mg F F F F Mg Ba F F F F Ba Mg F F F F Mg Ba F F F F Ba Mg F F F F Mg Ba F F F F Ba Mg F F F F Mg Ba F F F F Ba Mg F F F F Mg Ba F F F F Ba Mg F F F F Mg Ba F F F F Ba Mg F F F F Mg Ba F F F F Ba Mg F F F F Mg Ba F F F F Ba Mg F F F F Mg Ba F F Ti N Ti N Ti N Ti N Ti N Ti N Ti N Ti N Ti N Ti N Ti N Ti N Ti N Ti N Ti N Ti N Ti N Ti N Ti N Ti N Ti N Ti N Ti N Ti N Ti N Ti N Ti N Ti N Ti N Ti N Ti N Ti N Ti N Ti N Ti N Ti N Ti N Ti N Ti N Ti N Ti N Ti N Ti N Ti N Ti N Ti N Ti N Ti N", "substrate_atoms": 108, "positions_from_the_learned_potential_A": [[-6.16, 4.31, 6.76], [-6.16, 1.43, 7.14], [-8.22, 2.89, 7.63], [-6.16, 5.61, 8.21], [-8.22, 5.57, 8.38], [-6.16, 3.89, 9.29], [-6.16, 0.96, 9.84], [-8.22, 2.66, 10.67], [-6.16, 2.69, 10.81], [-8.22, 5.75, 11.64], [-6.16, 4.2, 12.0], [-6.16, 1.51, 12.36], [-8.22, 4.4, 13.89], [-4.11, 1.32, 14.25], [-6.16, 2.87, 14.61], [-8.22, 5.57, 15.44], [-6.16, 5.54, 15.56], [-8.22, 3.82, 16.37], [-8.22, 0.94, 17.0], [-6.16, 2.66, 17.81], [-8.22, 2.69, 17.93], [-6.16, 5.75, 18.76], [-8.22, 4.2, 19.12], [-4.11, 1.51, 19.49], [-6.16, 4.4, 21.01], [-6.16, 1.32, 21.38], [-8.21, 2.87, 21.64], [-6.15, 5.58, 22.55], [-8.19, 5.54, 22.7], [-6.05, 3.94, 23.71], [-6.1, 1.01, 24.11], [-4.11, 2.6, 25.34], [-6.23, 2.65, 25.21], [-4.12, 5.54, 25.6], [-6.35, 4.17, 26.38], [-6.59, 1.35, 26.61], [-2.05, 4.31, 6.76], [-2.05, 1.43, 7.14], [-4.11, 2.89, 7.63], [-2.05, 5.61, 8.21], [-4.11, 5.57, 8.38], [-2.05, 3.89, 9.29], [-2.05, 0.96, 9.84], [-4.11, 2.66, 10.67], [-2.05, 2.69, 10.81], [-4.11, 5.75, 11.64], [-2.05, 4.2, 12.0], [-2.05, 1.51, 12.36], [-4.11, 4.4, 13.89], [-0.0, 1.32, 14.25], [-2.05, 2.87, 14.61], [-4.11, 5.57, 15.44], [-2.05, 5.54, 15.56], [-4.11, 3.82, 16.37], [-4.11, 0.94, 17.0], [-2.05, 2.66, 17.81], [-4.11, 2.69, 17.93], [-2.05, 5.75, 18.76], [-4.11, 4.2, 19.12], [-0.0, 1.51, 19.49], [-2.05, 4.4, 21.01], [-2.05, 1.32, 21.38], [-4.11, 2.88, 21.62], [-2.07, 5.58, 22.55], [-4.11, 5.56, 22.7], [-2.16, 3.93, 23.69], [-2.12, 1.0, 24.12], [-12.29, 2.69, 24.88], [-1.99, 2.65, 25.21], [-12.24, 5.57, 25.53], [-1.88, 4.18, 26.36], [-1.62, 1.36, 26.61], [-10.27, 4.31, 6.76], [-10.27, 1.43, 7.14], [-0.0, 2.89, 7.63], [-10.27, 5.61, 8.21], [-0.0, 5.57, 8.38], [-10.27, 3.89, 9.29], [-10.27, 0.96, 9.84], [-12.32, 2.66, 10.67], [-10.27, 2.69, 10.81], [-12.33, 5.75, 11.64], [-10.27, 4.2, 12.0], [-10.27, 1.51, 12.36], [-12.33, 4.4, 13.89], [-8.22, 1.32, 14.25], [-10.27, 2.87, 14.61], [-12.33, 5.57, 15.44], [-10.27, 5.54, 15.56], [-12.33, 3.82, 16.37], [-12.33, 0.94, 17.0], [-10.27, 2.66, 17.81], [-12.33, 2.69, 17.93], [-10.27, 5.75, 18.76], [-12.33, 4.2, 19.12], [-8.22, 1.51, 19.49], [-10.27, 4.4, 21.01], [-10.27, 1.32, 21.38], [-0.01, 2.88, 21.64], [-10.27, 5.59, 22.52], [-0.03, 5.54, 22.7], [-10.27, 4.06, 23.73], [-10.27, 1.07, 24.01], [-8.25, 2.69, 24.88], [-10.27, 2.67, 25.13], [-8.31, 5.57, 25.53], [-10.27, 4.09, 26.47], [-10.27, 1.33, 26.54], [-5.64, 2.74, 39.13], [-7.18, 1.3, 39.32], [-7.18, 1.3, 37.13], [-5.64, 2.74, 37.15], [-5.64, 2.74, 35.05], [-7.18, 1.3, 35.02], [-7.2, 1.3, 32.89], [-5.65, 2.74, 32.96], [-5.67, 2.74, 30.87], [-7.2, 1.3, 30.78], [-7.12, 1.31, 28.74], [-5.59, 2.75, 28.75], [-2.56, 2.74, 39.13], [-4.1, 1.3, 39.32], [-4.1, 1.3, 37.13], [-2.56, 2.74, 37.15], [-2.56, 2.74, 35.05], [-4.1, 1.3, 35.02], [-4.1, 1.3, 32.93], [-2.55, 2.74, 32.96], [-2.54, 2.74, 30.87], [-4.1, 1.3, 30.87], [-4.1, 1.31, 28.93], [-2.61, 2.75, 28.75], [-11.8, 2.74, 39.13], [-1.02, 1.3, 39.32], [-1.02, 1.3, 37.13], [-11.8, 2.74, 37.15], [-11.81, 2.74, 35.05], [-1.02, 1.3, 35.02], [-1.01, 1.3, 32.89], [-11.8, 2.74, 32.92], [-11.8, 2.74, 30.76], [-1.01, 1.3, 30.79], [-1.09, 1.31, 28.74], [-11.85, 2.75, 28.62], [-8.72, 2.74, 39.13], [-10.26, 1.3, 39.32], [-10.27, 1.3, 37.13], [-8.72, 2.74, 37.15], [-8.73, 2.74, 35.05], [-10.26, 1.3, 35.02], [-10.27, 1.3, 32.86], [-8.73, 2.74, 32.92], [-8.74, 2.74, 30.76], [-10.27, 1.3, 30.74], [-10.27, 1.31, 28.68], [-8.69, 2.75, 28.62], [-5.64, 5.63, 39.13], [-7.18, 4.19, 39.32], [-7.18, 4.18, 37.13], [-5.64, 5.63, 37.15], [-5.64, 5.63, 35.05], [-7.18, 4.18, 35.02], [-7.2, 4.18, 32.89], [-5.65, 5.62, 32.96], [-5.67, 5.63, 30.86], [-7.2, 4.18, 30.79], [-7.11, 4.17, 28.78], [-5.58, 5.62, 28.71], [-2.56, 5.63, 39.13], [-4.1, 4.19, 39.32], [-4.1, 4.18, 37.13], [-2.56, 5.63, 37.15], [-2.56, 5.63, 35.05], [-4.1, 4.18, 35.02], [-4.11, 4.19, 32.93], [-2.55, 5.62, 32.96], [-2.54, 5.63, 30.86], [-4.1, 4.18, 30.87], [-4.1, 4.17, 28.94], [-2.62, 5.62, 28.71], [-11.8, 5.63, 39.13], [-1.02, 4.19, 39.32], [-1.02, 4.18, 37.13], [-11.8, 5.63, 37.15], [-11.81, 5.63, 35.05], [-1.02, 4.18, 35.02], [-1.01, 4.18, 32.89], [-11.8, 5.62, 32.91], [-11.8, 5.63, 30.74], [-1.01, 4.18, 30.79], [-1.09, 4.17, 28.79], [-11.85, 5.62, 28.55], [-8.72, 5.63, 39.13], [-10.26, 4.19, 39.32], [-10.27, 4.18, 37.13], [-8.72, 5.63, 37.15], [-8.73, 5.63, 35.05], [-10.26, 4.18, 35.02], [-10.27, 4.18, 32.86], [-8.73, 5.62, 32.91], [-8.73, 5.63, 30.73], [-10.27, 4.18, 30.74], [-10.27, 4.16, 28.69], [-8.68, 5.62, 28.55]], "relaxed_positions_A": [[-6.16, 4.31, 6.76], [-6.16, 1.43, 7.14], [-8.22, 2.89, 7.63], [-6.16, 5.61, 8.21], [-8.22, 5.57, 8.38], [-6.16, 3.89, 9.29], [-6.16, 0.96, 9.84], [-8.22, 2.66, 10.67], [-6.16, 2.69, 10.81], [-8.22, 5.75, 11.64], [-6.16, 4.2, 12.0], [-6.16, 1.51, 12.36], [-8.22, 4.4, 13.89], [-4.11, 1.32, 14.25], [-6.16, 2.87, 14.61], [-8.22, 5.57, 15.44], [-6.16, 5.54, 15.56], [-8.22, 3.82, 16.37], [-8.22, 0.94, 17.0], [-6.16, 2.66, 17.81], [-8.22, 2.69, 17.93], [-6.16, 5.75, 18.76], [-8.22, 4.2, 19.12], [-4.11, 1.51, 19.49], [-6.16, 4.4, 21.01], [-6.16, 1.32, 21.38], [-8.21, 2.86, 21.77], [-6.13, 5.56, 22.56], [-8.2, 5.54, 22.68], [-6.09, 3.81, 23.54], [-6.09, 0.95, 24.12], [-4.11, 2.6, 25.2], [-6.21, 2.65, 25.16], [-4.11, 5.67, 25.89], [-6.27, 4.23, 26.22], [-6.57, 1.41, 26.59], [-2.05, 4.31, 6.76], [-2.05, 1.43, 7.14], [-4.11, 2.89, 7.63], [-2.05, 5.61, 8.21], [-4.11, 5.57, 8.38], [-2.05, 3.89, 9.29], [-2.05, 0.96, 9.84], [-4.11, 2.66, 10.67], [-2.05, 2.69, 10.81], [-4.11, 5.75, 11.64], [-2.05, 4.2, 12.0], [-2.05, 1.51, 12.36], [-4.11, 4.4, 13.89], [0.0, 1.32, 14.25], [-2.05, 2.87, 14.61], [-4.11, 5.57, 15.44], [-2.05, 5.54, 15.56], [-4.11, 3.82, 16.37], [-4.11, 0.94, 17.0], [-2.05, 2.66, 17.81], [-4.11, 2.69, 17.93], [-2.05, 5.75, 18.76], [-4.11, 4.2, 19.12], [0.0, 1.51, 19.49], [-2.05, 4.4, 21.01], [-2.05, 1.32, 21.38], [-4.11, 2.86, 21.73], [-2.09, 5.56, 22.56], [-4.11, 5.54, 22.62], [-2.13, 3.81, 23.54], [-2.13, 0.95, 24.12], [-12.29, 2.69, 24.82], [-2.01, 2.65, 25.16], [-12.23, 5.61, 25.64], [-1.95, 4.24, 26.21], [-1.64, 1.41, 26.59], [-10.27, 4.31, 6.76], [-10.27, 1.43, 7.14], [-0.0, 2.89, 7.63], [-10.27, 5.61, 8.21], [-0.0, 5.57, 8.38], [-10.27, 3.89, 9.29], [-10.27, 0.96, 9.84], [-12.32, 2.66, 10.67], [-10.27, 2.69, 10.81], [-12.33, 5.75, 11.64], [-10.27, 4.2, 12.0], [-10.27, 1.51, 12.36], [-12.33, 4.4, 13.89], [-8.22, 1.32, 14.25], [-10.27, 2.87, 14.61], [-12.33, 5.57, 15.44], [-10.27, 5.54, 15.56], [-12.33, 3.82, 16.37], [-12.33, 0.94, 17.0], [-10.27, 2.66, 17.81], [-12.33, 2.69, 17.93], [-10.27, 5.75, 18.76], [-12.33, 4.2, 19.12], [-8.22, 1.51, 19.49], [-10.27, 4.4, 21.01], [-10.27, 1.32, 21.38], [-0.01, 2.86, 21.77], [-10.27, 5.58, 22.53], [-0.02, 5.54, 22.68], [-10.27, 3.98, 23.64], [-10.27, 1.04, 24.02], [-8.25, 2.69, 24.82], [-10.27, 2.68, 25.13], [-8.31, 5.61, 25.64], [-10.27, 4.11, 26.41], [-10.27, 1.37, 26.54], [-5.64, 2.77, 39.16], [-7.18, 1.33, 39.35], [-7.19, 1.32, 37.16], [-5.64, 2.77, 37.18], [-5.65, 2.77, 35.08], [-7.18, 1.32, 35.05], [-7.2, 1.32, 32.91], [-5.65, 2.77, 33.0], [-5.67, 2.77, 30.91], [-7.19, 1.33, 30.82], [-7.12, 1.35, 28.8], [-5.6, 2.78, 28.78], [-2.56, 2.77, 39.16], [-4.1, 1.33, 39.35], [-4.1, 1.32, 37.16], [-2.56, 2.77, 37.18], [-2.56, 2.77, 35.08], [-4.1, 1.32, 35.05], [-4.1, 1.32, 32.95], [-2.56, 2.77, 33.0], [-2.54, 2.77, 30.91], [-4.1, 1.33, 30.89], [-4.1, 1.35, 28.97], [-2.6, 2.78, 28.78], [-11.81, 2.77, 39.16], [-1.02, 1.33, 39.35], [-1.02, 1.32, 37.16], [-11.81, 2.77, 37.18], [-11.81, 2.77, 35.08], [-1.02, 1.32, 35.05], [-1.01, 1.32, 32.91], [-11.8, 2.77, 32.96], [-11.8, 2.76, 30.81], [-1.01, 1.33, 30.82], [-1.08, 1.35, 28.8], [-11.84, 2.77, 28.67], [-8.72, 2.77, 39.16], [-10.26, 1.33, 39.35], [-10.27, 1.32, 37.16], [-8.72, 2.77, 37.18], [-8.73, 2.77, 35.08], [-10.27, 1.32, 35.05], [-10.27, 1.32, 32.89], [-8.73, 2.77, 32.96], [-8.73, 2.76, 30.81], [-10.27, 1.33, 30.78], [-10.27, 1.34, 28.74], [-8.69, 2.77, 28.67], [-5.64, 5.65, 39.16], [-7.18, 4.21, 39.35], [-7.19, 4.21, 37.16], [-5.64, 5.65, 37.18], [-5.65, 5.65, 35.08], [-7.18, 4.21, 35.05], [-7.19, 4.21, 32.92], [-5.65, 5.65, 32.99], [-5.66, 5.66, 30.9], [-7.2, 4.21, 30.83], [-7.13, 4.2, 28.85], [-5.59, 5.65, 28.72], [-2.56, 5.65, 39.16], [-4.1, 4.21, 39.35], [-4.1, 4.21, 37.16], [-2.56, 5.65, 37.18], [-2.56, 5.65, 35.08], [-4.1, 4.21, 35.05], [-4.1, 4.21, 32.96], [-2.56, 5.65, 32.99], [-2.55, 5.66, 30.9], [-4.1, 4.21, 30.9], [-4.1, 4.19, 28.97], [-2.62, 5.65, 28.72], [-11.81, 5.65, 39.16], [-1.02, 4.21, 39.35], [-1.02, 4.21, 37.16], [-11.81, 5.65, 37.18], [-11.81, 5.65, 35.08], [-1.02, 4.21, 35.05], [-1.01, 4.21, 32.92], [-11.8, 5.65, 32.95], [-11.81, 5.66, 30.8], [-1.01, 4.21, 30.83], [-1.08, 4.2, 28.85], [-11.85, 5.65, 28.58], [-8.72, 5.65, 39.16], [-10.26, 4.21, 39.35], [-10.27, 4.21, 37.16], [-8.72, 5.65, 37.18], [-8.73, 5.65, 35.08], [-10.27, 4.21, 35.05], [-10.27, 4.21, 32.89], [-8.73, 5.65, 32.95], [-8.73, 5.66, 30.8], [-10.27, 4.21, 30.78], [-10.27, 4.19, 28.75], [-8.68, 5.65, 28.58]], "largest_force_eV_per_A": 0.028}, "run_times": ["structure search with the learned potential PET-MAD and D3 (204 atoms): 361 s on 16 vCPUs (AMD EPYC).", "r²SCAN+rVV10 potentials and edges of a bulk crystal in our DFT code (12 atoms): 6 s on 16 vCPUs (AMD EPYC).", "HSE06 band edges of a bulk crystal in our DFT code (12 atoms): 13 s on 16 vCPUs (AMD EPYC).", "r²SCAN+rVV10 relaxation of a slab in our DFT code, 3 runs (96 to 204 atoms): 137 to 773 s each on 16 vCPUs (AMD EPYC, Intel Xeon).", "r²SCAN+rVV10 single point of a slab in our DFT code (204 atoms): 539 s on 60 vCPUs (Intel Xeon).", "r²SCAN+rVV10 single point of a slab in our DFT code, 2 runs (96 to 108 atoms): 109 to 190 s each on 16 vCPUs (AMD EPYC)."]}